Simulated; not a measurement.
{"formula": "Cs2Li3GaS4", "space_group": "Ibam", "property": "orbital make-up of the electronic states", "method": {"name": "r²SCAN, with Löwdin's projections of the states", "program": "our DFT code", "known_error": "In our tests on 61 crystals, our DFT code and VASP agreed within 0.05 eV on a centre and 1 point on a share nine times in ten, but another choice of orbitals often changes a share by 10 to 60% of itself, and typically moves a centre by 0.1 eV, or by 0.3 for an early metal's d and 0.7 for a metal's p."}, "notes": ["Our DFT code projects the states on free atoms' orbitals, made orthogonal by Löwdin's method, and our own script averages over energy, so counts and shares are approximate.", "A shell's centre is the mean energy of the middle 80% of its filled states, over all its element's atoms, and its marks are the means around their 10% and 90% points. Its count includes its share of the bonds, so a formally empty shell has one too.", "Energies are from the valence-band top, and states are counted down to −17 eV. A shell may have gaps between its marks, so its centre is a mean and needn't be a level. Weight in a distant band can pull a mark far out, and the centre too.", "The shares of the highest filled and the lowest empty state are means over any states that are degenerate with them. Those within 0.3 eV can differ, since a flatter band nearby can outweigh that state.", "The empty d shell of Cs isn't projected on, so the other atoms' shares take in part of that weight.", "These states are calculated without spin–orbit coupling, which would split Cs 5p.", "The remaining notes are on the crystal's structure and ground state.", "The gap in r²SCAN is typically 20 to 30% too narrow, by our tests."], "caution": "Some of these results are doubtful; see the notes after them.", "structure": {"cell": {"a": 5.845, "b": 11.644, "c": 13.995}, "sites": [["Cs", "8j", 0.2381, 0.1266, 0], ["Li", "4a", 0, 0, 0.25], ["Li", "8g", 0, 0.2432, 0.25], ["Ga", "4b", 0.5, 0, 0.25], ["S", "16k", 0.2298, 0.3822, 0.1594]], "relaxed_in": "r²SCAN", "starting_structure": "a guess, made by putting other elements into another crystal's structure, and relaxing or resizing it with learned potentials"}, "values": {"filled_shells": {"Cs 5p": {"electrons_per_atom": 6.0, "centre_eV": -7.62, "lower_mark_eV": -8.0, "upper_mark_eV": -7.3}, "Ga 4s": {"electrons_per_atom": 0.9, "centre_eV": -6.77, "lower_mark_eV": -12.1, "upper_mark_eV": -4.7}, "Ga 4p": {"electrons_per_atom": 1.8, "centre_eV": null, "lower_mark_eV": null, "upper_mark_eV": -2.0}, "S 3p": {"electrons_per_atom": 5.1, "centre_eV": -1.18, "lower_mark_eV": -3.1, "upper_mark_eV": -0.3}}, "shares_within_0.3_eV_of_the_valence_band_top_percent": {"S 3p": 97, "the rest": 3}, "shares_within_0.3_eV_of_the_conduction_band_bottom_percent": {"Ga 4p": 19, "S 3p": 8, "Ga 4s": 4, "the rest": 70}, "shares_of_the_highest_filled_state_percent": {"S 3p": 99, "the rest": 1}, "shares_of_the_lowest_empty_state_percent": {"Ga 4p": 23, "S 3p": 6, "the rest": 71}}, "ground_state": {"method": "r²SCAN", "program": "our DFT code", "energy_above_hull_meV_per_atom": 0, "magnetic_order": "none"}, "notes_on_the_results": {"notes": ["Part of Ga 4p lies far down, among the s bands, which pull its lower mark down to −11.1 eV, and can pull its centre too, which comes out at −5.33 eV, so neither is given as a value.", "The highest energy at which Cs 5p holds most of the states is −7.18 eV, and the next band begins 2.30 eV above that.", "The rest of the states lies in shells that aren't named, such as most elements' outer s, or in no orbital, as between the atoms. At the conduction-band bottom it is so large that the named shells are a poor description. Most metals' empty p shells aren't projected on, so their neighbours' counts and shares take in part of that weight."]}, "run_times": {"this_property": ["Our DFT code, r²SCAN single point with density of states (20 atoms, 5×5×5 k-mesh, 11×11×11 k-mesh for the density of states): 75 s on 16 vCPUs (Intel Xeon)."]}}